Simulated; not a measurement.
{"material": "Immm Sr₂PdO₃(001) on P6₃/mmc MoS₂(0001)", "family": "junctions of semiconductors and insulators", "design": {"substrate": "MoS2", "film": "Sr2PdO3", "fit": 1}, "method": "One abrupt interface between two stoichiometric slabs in vacuum, at 0 K, with the film strained to the substrate. Indices are on the axes of each space group's standard setting. Each crystal was relaxed beforehand in r²SCAN+rVV10 in VASP. The learned potential PET-MAD ranked its faces and endings, and with D3 chose the arrangement, and but for magnetic metals and some other magnets set the film's thinning and inner displacements and each slab's far face, which DFT holds as they are. r²SCAN+rVV10 in our DFT code (PAW, 480 eV, dipole correction) relaxed up to 6 Å on each side of the interface, and the same atoms of each slab alone, for up to three pairs of endings. The values are those of the pair with the highest work of separation less the cost of its two cuts, which is the potential's less what the bare slabs gain in DFT. Band edges are those of the unstrained bulk crystals in HSE06, plus any spin–orbit shift from r²SCAN in VASP, lined up by the atoms' potentials in each slab's middle, and followed to the interface along any field there.", "check_against_measurements": {"summary": "The valence offsets were compared with published measurements on 103 pairs, whatever face was measured, and the conduction offsets on 40, many of them derived from measured gaps. They were 0.91 and 0.93 eV off (root mean square). Half of the valence offsets were within 0.38 eV, but 19 missed by over 1 eV, and the worst by 3.9 eV. Sorted afterwards, those with a face that is said to be made neutral by a partly filled plane, or with a warning of a field, did no better than predicting no change, and those with a gap of over 6 eV were about 1.2 eV off. The work and the dipole are unchecked. About a fifth of the library was added after this comparison: most of its magnets, ordered alloys and semimetals, every crystal of over 24 atoms, and those with Pr, Nd or a noble gas.", "properties": {"valence offset": {"bar": "missed, with a mean error in a change of 0.92 eV, against a bar of 0.35 and 1.76 for predicting no change", "least_change_taken_as_resolved": "0.95 eV"}, "conduction offset": {"bar": "missed, with a mean error in a change of 0.70 eV, against a bar of 0.35 and 1.42 for predicting no change", "least_change_taken_as_resolved": "0.95 eV"}}}, "known_limit": "Our DFT code often warns that a k-mesh, which is shifted off Γ, lacks the crystal's symmetry. For 107 bulk crystals with that warning, the HSE06 gaps were within 0.1 eV of VASP's. Its effect on the slabs is untested.", "warnings": ["Nothing tests how far the two crystals would react in time, or whether this interface could be grown. Other faces, endings or oxygen contents can give very different values."], "caution": "Some of these results are doubtful; see the notes after them.", "substrate": {"formula": "MoS2", "space_group": "P6_3/mmc", "lattice_lengths_A": [3.175, 3.175, 12.402], "face": "(0001)", "cells_in_the_ending": 1, "outer_planes_before_relaxing": "S, Mo at 1.6 Å", "on_the_relaxed_bare_face": "each element's outermost atom lies at a depth of 0.0 Å for S and 1.6 Å for Mo", "hse06_gap_eV": 1.45, "r2scan_rvv10_gap_without_spin_orbit_coupling_eV": 1.01, "spin_orbit_coupling_included": true, "bare_ionisation_energy_eV": 5.73, "bare_electron_affinity_eV": 4.29}, "film": {"formula": "Sr2PdO3", "space_group": "Immm", "lattice_lengths_A": [3.518, 3.992, 12.779], "face": "(001)", "cells_in_the_ending": 1, "outer_planes_before_relaxing": "SrO, PdO at 2.0 Å", "on_the_relaxed_bare_face": "each element's outermost atom lies at a depth of 0.0 Å for O, 0.2 Å for Sr and 2.0 Å for Pd", "note": "The lattice lengths are the unstrained crystal's, and the bare levels the strained film's.", "hse06_gap_eV": 2.03, "r2scan_rvv10_gap_without_spin_orbit_coupling_eV": 0.57, "spin_orbit_coupling_included": true, "bare_ionisation_energy_eV": 3.85, "bare_electron_affinity_eV": 1.82}, "fit": "5 cells of Sr₂PdO₃(001) on 8 of MoS₂(0001), with [1-20] along [5-4-10], in 69.8 Å² and 216 atoms; the film is strained by +4.2% and −4.5% in the plane and +0.4% along its normal", "values": {"valence_offset_eV": 0.17, "conduction_offset_eV": 0.75, "work_of_separation_J_per_m2": 0.52, "shortest_distance_across_A": 3.2, "interface_dipole_eV": -1.71, "alignment": "staggered (type II), with the lower conduction edge in MoS₂ and the higher valence edge in Sr₂PdO₃"}, "standard_errors": {}, "definitions": {"valence_offset_eV": "The film's valence edge less the substrate's.", "conduction_offset_eV": "The film's conduction edge less the substrate's.", "work_of_separation_J_per_m2": "The energy to part the interface into two relaxed slabs, with the film still strained.", "shortest_distance_across_A": "The shortest distance between an atom of the substrate and one of the film.", "interface_dipole_eV": "How far joining raises the film's levels against the substrate's, from where a common vacuum level puts them."}, "search": ["the learned potential PET-MAD, with D3's dispersion, relaxed 32 placings, and has a work of separation of 0.73 J/m² for this one", "MoS₂ ends, before relaxing and in one cell of its face, in S, Mo at 1.6 Å", "Sr₂PdO₃ ends, before relaxing and in one cell of its face, in SrO, PdO at 2.0 Å"], "other_endings": [], "bonding": "shortest distance across 3.20 Å (O–S, the film's atom first); contacts within 1.17 times their covalent radii and 0.7 Å of both atoms' shortest: Sr–S 10.0 per nm² at 3.30–3.42 Å", "structure": {"cell_A": [[-1.587, 8.248, 0.0], [-7.937, -2.749, 0.0], [0.0, 0.0, 61.44]], "symbols": "S Mo S S Mo S S Mo S S Mo S S Mo S S Mo S S Mo S S Mo S S Mo S S Mo S S Mo S S Mo S S Mo S S Mo S S Mo S S Mo S S Mo S S Mo S S Mo S S Mo S S Mo S S Mo S S Mo S S Mo S S Mo S S Mo S S Mo S S Mo S S Mo S S Mo S S Mo S S Mo S O Sr Pd O Sr O O Sr Pd O Sr O O Sr Pd O Sr O O Sr Pd O Sr O O Sr Pd O Sr O O Sr Pd O Sr O O Sr Pd O Sr O O Sr Pd O Sr O O Sr Pd O Sr O O Sr Pd O Sr O O Sr Pd O Sr O O Sr Pd O Sr O O Sr Pd O Sr O O Sr Pd O Sr O O Sr Pd O Sr O O Sr Pd O Sr O O Sr Pd O Sr O O Sr Pd O Sr O O Sr Pd O Sr O O Sr Pd O Sr O", "substrate_atoms": 96, "positions_from_the_learned_potential_A": [[-4.76, 0.92, 6.79], [-6.35, 1.83, 8.35], [-4.76, 0.92, 9.9], [-6.35, 1.83, 12.95], [-4.76, 0.92, 14.51], [-6.35, 1.83, 16.06], [-4.76, 0.92, 19.15], [-6.35, 1.83, 20.71], [-4.76, 0.92, 22.27], [-6.35, 1.84, 25.27], [-4.76, 0.91, 26.83], [-6.35, 1.85, 28.37], [-6.35, 3.67, 6.79], [-7.94, 4.58, 8.35], [-6.35, 3.67, 9.9], [-7.94, 4.58, 12.95], [-6.35, 3.67, 14.51], [-7.94, 4.58, 16.06], [-6.35, 3.67, 19.15], [-7.94, 4.58, 20.71], [-6.35, 3.67, 22.27], [-7.95, 4.59, 25.26], [-6.36, 3.68, 26.82], [-7.95, 4.58, 28.37], [-1.59, 0.92, 6.79], [-3.18, 1.83, 8.35], [-1.59, 0.92, 9.9], [-3.17, 1.83, 12.95], [-1.59, 0.92, 14.51], [-3.17, 1.83, 16.06], [-1.59, 0.92, 19.15], [-3.17, 1.83, 20.71], [-1.59, 0.92, 22.27], [-3.18, 1.84, 25.27], [-1.59, 0.91, 26.82], [-3.18, 1.84, 28.38], [-3.18, 3.67, 6.79], [-4.76, 4.58, 8.35], [-3.18, 3.67, 9.9], [-4.76, 4.58, 12.95], [-3.17, 3.67, 14.51], [-4.76, 4.58, 16.06], [-3.17, 3.67, 19.15], [-4.76, 4.58, 20.71], [-3.17, 3.67, 22.27], [-4.76, 4.59, 25.26], [-3.18, 3.68, 26.82], [-4.77, 4.59, 28.38], [-4.76, 6.42, 6.79], [-4.76, -0.92, 8.35], [-4.76, 6.42, 9.9], [-4.76, -0.92, 12.95], [-4.76, 6.42, 14.51], [-4.76, -0.92, 16.06], [-4.76, 6.42, 19.15], [-4.76, -0.92, 20.71], [-4.76, 6.42, 22.27], [-4.77, -0.92, 25.27], [-4.77, 6.41, 26.81], [-4.77, -0.92, 28.37], [-6.35, -1.83, 6.79], [-7.94, -0.92, 8.35], [-6.35, -1.83, 9.9], [-7.94, -0.92, 12.95], [-6.35, -1.83, 14.51], [-7.94, -0.92, 16.06], [-6.35, -1.83, 19.15], [-7.94, -0.92, 20.71], [-6.35, -1.83, 22.27], [-7.94, -0.91, 25.27], [-6.36, -1.84, 26.82], [-7.94, -0.91, 28.37], [-7.94, 0.92, 6.79], [-1.59, 4.58, 8.35], [-7.94, 0.92, 9.9], [-1.59, 4.58, 12.95], [-7.94, 0.92, 14.51], [-1.59, 4.58, 16.06], [-7.94, 0.92, 19.15], [-1.59, 4.58, 20.71], [-7.94, 0.92, 22.27], [-1.59, 4.59, 25.26], [-7.94, 0.92, 26.83], [-1.59, 4.6, 28.37], [-1.59, 6.42, 6.79], [-3.18, 7.33, 8.35], [-1.59, 6.42, 9.9], [-3.17, 7.33, 12.95], [-1.59, 6.42, 14.51], [-3.17, 7.33, 16.06], [-1.59, 6.42, 19.15], [-3.17, 7.33, 20.71], [-1.59, 6.42, 22.27], [-3.18, 7.33, 25.26], [-1.59, 6.42, 26.81], [-3.18, 7.32, 28.37], [-1.61, 2.01, 54.65], [-3.0, 4.16, 54.5], [-1.62, 1.99, 52.61], [-2.3, 0.12, 52.65], [-2.03, 8.03, 50.72], [-1.65, 2.01, 50.55], [-2.0, 8.04, 48.26], [-1.68, 1.99, 48.09], [-2.0, 8.04, 46.2], [-7.87, -1.03, 46.2], [-1.68, 1.99, 44.31], [-2.0, 8.04, 44.14], [-1.68, 1.99, 41.84], [-2.95, 4.19, 41.67], [-1.68, 1.99, 39.78], [-2.16, 0.07, 39.78], [-2.0, 8.04, 37.9], [-1.68, 1.99, 37.73], [-7.42, 0.89, 35.45], [-1.64, 2.0, 35.25], [-7.47, 0.88, 33.38], [-7.73, -1.09, 33.39], [-1.67, 2.02, 31.38], [-3.06, 4.16, 31.39], [-4.15, 6.41, 54.65], [-3.95, 0.31, 54.5], [-4.16, 6.39, 52.61], [-4.84, 4.52, 52.65], [-2.99, 4.18, 50.72], [-4.19, 6.41, 50.55], [-2.95, 4.19, 48.26], [-4.22, 6.39, 48.09], [-2.95, 4.19, 46.2], [-2.48, 6.11, 46.2], [-4.22, 6.39, 44.31], [-2.95, 4.19, 44.14], [-4.22, 6.39, 41.84], [-3.91, 0.34, 41.67], [-4.22, 6.39, 39.78], [-4.7, 4.46, 39.78], [-2.95, 4.19, 37.9], [-4.22, 6.39, 37.73], [-2.06, 8.0, 35.45], [-4.19, 6.4, 35.24], [-2.06, 8.03, 33.38], [-2.36, 6.06, 33.28], [-4.21, 6.41, 31.39], [-3.98, 0.33, 31.39], [-5.11, 2.56, 54.65], [-6.49, 4.71, 54.5], [-5.11, 2.54, 52.61], [-5.79, 0.67, 52.65], [-3.94, 0.33, 50.72], [-5.14, 2.56, 50.55], [-3.9, 0.34, 48.26], [-5.18, 2.54, 48.09], [-3.9, 0.34, 46.2], [-3.43, 2.26, 46.2], [-5.18, 2.54, 44.31], [-3.91, 0.34, 44.14], [-5.17, 2.54, 41.84], [-6.45, 4.74, 41.67], [-5.17, 2.54, 39.78], [-5.65, 0.62, 39.78], [-3.91, 0.34, 37.9], [-5.18, 2.54, 37.73], [-2.97, 4.19, 35.44], [-5.15, 2.54, 35.24], [-3.02, 4.18, 33.38], [-3.27, 2.2, 33.35], [-5.15, 2.58, 31.36], [-6.52, 4.73, 31.38], [-6.06, -1.29, 54.65], [-7.45, 0.86, 54.5], [-6.07, -1.31, 52.61], [-8.33, 5.07, 52.65], [-6.48, 4.73, 50.72], [-6.09, -1.29, 50.55], [-6.44, 4.74, 48.26], [-6.13, -1.31, 48.09], [-6.44, 4.74, 46.2], [-5.97, 6.66, 46.2], [-6.13, -1.31, 44.31], [-6.45, 4.74, 44.14], [-6.13, -1.31, 41.84], [-7.4, 0.89, 41.67], [-6.13, -1.31, 39.78], [-8.19, 5.01, 39.78], [-6.45, 4.74, 37.9], [-6.13, -1.31, 37.73], [-3.95, 0.32, 35.45], [-6.08, -1.3, 35.25], [-3.97, 0.33, 33.38], [-5.84, 6.61, 33.33], [-6.13, -1.29, 31.4], [-7.51, 0.85, 31.39], [-8.6, 3.11, 54.65], [-2.05, 8.01, 54.5], [-8.61, 3.09, 52.61], [-1.34, 3.97, 52.65], [-7.43, 0.88, 50.72], [-8.63, 3.11, 50.55], [-7.4, 0.89, 48.26], [-8.67, 3.09, 48.09], [-7.4, 0.89, 46.2], [-6.92, 2.81, 46.2], [-8.67, 3.09, 44.31], [-7.4, 0.89, 44.14], [-8.67, 3.09, 41.84], [-2.0, 8.04, 41.67], [-8.67, 3.09, 39.78], [-1.21, 3.91, 39.78], [-7.4, 0.89, 37.9], [-8.67, 3.09, 37.73], [-6.49, 4.71, 35.45], [-8.65, 3.1, 35.24], [-6.51, 4.73, 33.38], [-6.78, 2.76, 33.29], [-8.64, 3.13, 31.37], [-2.05, 8.05, 31.39]], "relaxed_positions_A": [[-4.76, 0.92, 6.79], [-6.35, 1.83, 8.35], [-4.76, 0.92, 9.9], [-6.35, 1.83, 12.95], [-4.76, 0.92, 14.51], [-6.35, 1.83, 16.06], [-4.76, 0.92, 19.15], [-6.35, 1.83, 20.71], [-4.76, 0.92, 22.27], [-6.35, 1.84, 25.33], [-4.77, 0.92, 26.89], [-6.36, 1.84, 28.44], [-6.35, 3.67, 6.79], [-7.94, 4.58, 8.35], [-6.35, 3.67, 9.9], [-7.94, 4.58, 12.95], [-6.35, 3.67, 14.51], [-7.94, 4.58, 16.06], [-6.35, 3.67, 19.15], [-7.94, 4.58, 20.71], [-6.35, 3.67, 22.27], [-7.94, 4.59, 25.32], [-6.35, 3.67, 26.88], [-7.94, 4.58, 28.43], [-1.59, 0.92, 6.79], [-3.18, 1.83, 8.35], [-1.59, 0.92, 9.9], [-3.17, 1.83, 12.95], [-1.59, 0.92, 14.51], [-3.17, 1.83, 16.06], [-1.59, 0.92, 19.15], [-3.17, 1.83, 20.71], [-1.59, 0.92, 22.27], [-3.18, 1.84, 25.34], [-1.6, 0.92, 26.89], [-3.18, 1.85, 28.44], [-3.18, 3.67, 6.79], [-4.76, 4.58, 8.35], [-3.18, 3.67, 9.9], [-4.76, 4.58, 12.95], [-3.17, 3.67, 14.51], [-4.76, 4.58, 16.06], [-3.17, 3.67, 19.15], [-4.76, 4.58, 20.71], [-3.17, 3.67, 22.27], [-4.77, 4.59, 25.32], [-3.18, 3.68, 26.88], [-4.77, 4.58, 28.44], [-4.76, 6.42, 6.79], [-4.76, -0.92, 8.35], [-4.76, 6.42, 9.9], [-4.76, -0.92, 12.95], [-4.76, 6.42, 14.51], [-4.76, -0.92, 16.06], [-4.76, 6.42, 19.15], [-4.76, -0.92, 20.71], [-4.76, 6.42, 22.27], [-4.77, -0.91, 25.33], [-4.77, 6.41, 26.88], [-4.77, -0.92, 28.43], [-6.35, -1.83, 6.79], [-7.94, -0.92, 8.35], [-6.35, -1.83, 9.9], [-7.94, -0.92, 12.95], [-6.35, -1.83, 14.51], [-7.94, -0.92, 16.06], [-6.35, -1.83, 19.15], [-7.94, -0.92, 20.71], [-6.35, -1.83, 22.27], [-7.95, -0.91, 25.34], [-6.36, -1.83, 26.88], [-7.94, -0.91, 28.44], [-7.94, 0.92, 6.79], [-1.59, 4.58, 8.35], [-7.94, 0.92, 9.9], [-1.59, 4.58, 12.95], [-7.94, 0.92, 14.51], [-1.59, 4.58, 16.06], [-7.94, 0.92, 19.15], [-1.59, 4.58, 20.71], [-7.94, 0.92, 22.27], [-1.59, 4.58, 25.33], [-7.94, 0.92, 26.89], [-1.59, 4.59, 28.44], [-1.59, 6.42, 6.79], [-3.18, 7.33, 8.35], [-1.59, 6.42, 9.9], [-3.17, 7.33, 12.95], [-1.59, 6.42, 14.51], [-3.17, 7.33, 16.06], [-1.59, 6.42, 19.15], [-3.17, 7.33, 20.71], [-1.59, 6.42, 22.27], [-3.18, 7.34, 25.33], [-1.59, 6.42, 26.88], [-3.18, 7.33, 28.43], [-1.62, 2.01, 54.63], [-3.0, 4.16, 54.49], [-1.62, 1.99, 52.59], [-2.3, 0.12, 52.63], [-2.04, 8.03, 50.71], [-1.65, 2.0, 50.53], [-2.0, 8.04, 48.24], [-1.69, 1.99, 48.07], [-2.0, 8.04, 46.18], [-7.88, -1.04, 46.18], [-1.69, 1.99, 44.3], [-2.0, 8.04, 44.13], [-1.69, 1.99, 41.82], [-2.96, 4.19, 41.65], [-1.69, 1.99, 39.77], [-2.16, 0.06, 39.76], [-2.0, 8.04, 37.88], [-1.69, 1.99, 37.71], [-7.42, 0.89, 35.43], [-1.65, 2.0, 35.24], [-7.46, 0.89, 33.36], [-7.74, -1.09, 33.35], [-1.66, 2.01, 31.43], [-3.05, 4.16, 31.34], [-4.16, 6.41, 54.63], [-3.96, 0.31, 54.49], [-4.16, 6.39, 52.59], [-4.84, 4.52, 52.63], [-2.99, 4.18, 50.71], [-4.19, 6.4, 50.53], [-2.96, 4.19, 48.24], [-4.23, 6.39, 48.07], [-2.96, 4.19, 46.18], [-2.48, 6.11, 46.18], [-4.23, 6.39, 44.3], [-2.96, 4.19, 44.13], [-4.23, 6.39, 41.82], [-3.91, 0.34, 41.65], [-4.23, 6.39, 39.77], [-4.7, 4.46, 39.76], [-2.96, 4.19, 37.88], [-4.23, 6.39, 37.71], [-2.05, 8.01, 35.43], [-4.19, 6.4, 35.24], [-2.06, 8.03, 33.36], [-2.36, 6.07, 33.29], [-4.21, 6.4, 31.42], [-3.98, 0.33, 31.35], [-5.11, 2.56, 54.63], [-6.5, 4.71, 54.49], [-5.12, 2.54, 52.59], [-5.79, 0.67, 52.63], [-3.94, 0.33, 50.71], [-5.14, 2.55, 50.53], [-3.91, 0.34, 48.24], [-5.18, 2.54, 48.07], [-3.91, 0.34, 46.18], [-3.43, 2.26, 46.18], [-5.18, 2.54, 44.3], [-3.91, 0.34, 44.13], [-5.18, 2.54, 41.82], [-6.45, 4.74, 41.65], [-5.18, 2.54, 39.77], [-5.65, 0.61, 39.76], [-3.91, 0.34, 37.88], [-5.18, 2.54, 37.71], [-2.98, 4.18, 35.43], [-5.15, 2.55, 35.24], [-3.02, 4.18, 33.36], [-3.29, 2.21, 33.34], [-5.13, 2.57, 31.42], [-6.51, 4.73, 31.34], [-6.06, -1.29, 54.63], [-7.45, 0.86, 54.49], [-6.07, -1.31, 52.59], [-8.33, 5.07, 52.63], [-6.48, 4.73, 50.71], [-6.09, -1.29, 50.53], [-6.45, 4.74, 48.24], [-6.13, -1.31, 48.07], [-6.45, 4.74, 46.18], [-5.97, 6.66, 46.18], [-6.13, -1.31, 44.3], [-6.45, 4.74, 44.13], [-6.13, -1.31, 41.82], [-7.4, 0.89, 41.65], [-6.13, -1.31, 39.77], [-8.19, 5.01, 39.76], [-6.45, 4.74, 37.88], [-6.13, -1.31, 37.71], [-3.95, 0.32, 35.43], [-6.09, -1.29, 35.24], [-3.97, 0.34, 33.36], [-5.85, 6.61, 33.32], [-6.12, -1.29, 31.43], [-7.5, 0.86, 31.35], [-8.6, 3.11, 54.63], [-2.05, 8.01, 54.49], [-8.61, 3.09, 52.59], [-1.35, 3.97, 52.63], [-7.43, 0.88, 50.71], [-8.63, 3.1, 50.53], [-7.4, 0.89, 48.24], [-8.67, 3.09, 48.07], [-7.4, 0.89, 46.18], [-6.92, 2.81, 46.18], [-8.67, 3.09, 44.3], [-7.4, 0.89, 44.13], [-8.67, 3.09, 41.82], [-2.0, 8.04, 41.65], [-8.67, 3.09, 39.77], [-1.21, 3.91, 39.76], [-7.4, 0.89, 37.88], [-8.67, 3.09, 37.71], [-6.49, 4.72, 35.43], [-8.64, 3.1, 35.23], [-6.51, 4.73, 33.36], [-6.8, 2.76, 33.3], [-8.63, 3.12, 31.42], [-2.05, 8.04, 31.34]], "largest_force_eV_per_A": 0.015}, "notes_on_the_results": {"warnings": ["The joined cell has next to no gap in r²SCAN, so the offsets depend on how the states there are filled."]}, "run_times": ["structure search with the learned potential PET-MAD and D3 (216 atoms): 355 s on 16 vCPUs (AMD EPYC).", "r²SCAN+rVV10 potentials and edges of a bulk crystal in our DFT code, 2 runs (6 atoms): 5 s each on 16 vCPUs (AMD EPYC, Intel Xeon).", "HSE06 band edges of a bulk crystal in our DFT code, 2 runs (6 atoms): 6 to 12 s each on 16 vCPUs (AMD EPYC).", "r²SCAN+rVV10 relaxation of a slab in our DFT code, 3 runs (96 to 216 atoms): 81 to 1,058 s each on 16 vCPUs (Intel Xeon).", "r²SCAN+rVV10 single point of a slab in our DFT code (216 atoms): 591 s on 60 vCPUs (Intel Xeon).", "r²SCAN+rVV10 single point of a slab in our DFT code, 2 runs (96 to 120 atoms): 152 to 325 s each on 16 vCPUs (Intel Xeon)."]}